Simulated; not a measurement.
{"series": "Selective deposition: each precursor on a layer of SiMe₂(NMe₂)₂ [bis(dimethylamino)dimethylsilane] on bare Ru(0001)", "what_changes": "the precursor", "about": "These values are gathered from the members' own records, and the series may have further members that aren't given here. A pair of members is compared in the methods that have both. The methods disagree on it if two put it in opposite orders, each by more than any stated margin, and it's otherwise too close to tell if one is within that margin. Signs are counted likewise. A percentage is null where the mean size is within the margin. Agreement between methods doesn't show that they're right.", "quantities": [{"quantity": "the whole precursor's adsorption energy on the full layer, in eV", "methods_and_checks": ["Plane-wave PAW DFT on slabs in the DFT code. Learned potentials proposed the structures, r²SCAN+rVV10 converged them, and any other method is a single point on those. Energies have no zero-point terms. Each member has the fastest of its searched reactions, by transition-state theory at 250 °C and 10 Pa, so the sort can change along the series. A product can fall back until its by-product leaves, or until a further step uses it up, which is assumed to take a second. An H atom that splits off an arriving molecule on a metal is assumed not to return. The layer is one packing in a small periodic cell, on an ideal slab, and a missing molecule repeats in every cell. A real layer has a range of gaps, and boundaries and dirt, and can spread aside to make room. A co-reactant can also change it, as by hydrolysing a silane's remaining ligands. So these numbers don't say whether a real film grows. No barrier in a layer has been checked against a measurement. Forty cases on layers were searched again, from another seed and with twice the effort. In r²SCAN+rVV10, 76 bound states moved by 0.06 eV on average (5% of the binding), and three were lower by 0.2 to 0.9 eV. 126 reactions' tops moved by 0.15 eV (13% of their mean distance from the gas's level): 12 were lower by 0.2 to 1.3 eV, and 14 higher by 0.2 to 1.0. So the fastest rate at 250 °C moved over a hundredfold on 17 of 75 faces. Both searches share their potentials and their rules for sites, and can miss the same path. These are calculated steps on ideal slabs, and no forecast of whether or where a film grows, even where the methods agree. A rule that we built on such steps called 22 of 50 published cases of selective deposition rightly (44%), where always saying “no selectivity” gets 25."], "members": [{"member": "AlMe₂(OiPr) [isopropoxodimethylaluminium]", "r²SCAN+rVV10": -1.27, "rev-vdW-DF2": -1.04, "optB88-vdW": -1.27}, {"member": "AlMe₃ [trimethylaluminium]", "r²SCAN+rVV10": -1.13, "rev-vdW-DF2": -0.93, "optB88-vdW": -1.08}, {"member": "CoCp(CO)₂ [dicarbonyl(cyclopentadienyl)cobalt]", "note": "It binds more strongly beyond a barrier to its entry.", "r²SCAN+rVV10": -0.53, "rev-vdW-DF2": -0.45, "optB88-vdW": -0.66}, {"member": "CoCp₂ [bis(cyclopentadienyl)cobalt]", "r²SCAN+rVV10": -0.74, "rev-vdW-DF2": -0.64, "optB88-vdW": -0.86}, {"member": "Hf(MeCp)₂Me(OMe) [methoxo(methyl)bis(methylcyclopentadienyl)hafnium]", "r²SCAN+rVV10": -0.82, "rev-vdW-DF2": -0.7, "optB88-vdW": -1.01}, {"member": "Hf(NEtMe)₄ [tetrakis(ethylmethylamido)hafnium]", "r²SCAN+rVV10": -0.83, "rev-vdW-DF2": -0.68, "optB88-vdW": -1.06}, {"member": "Hf(NO₃)₄ [tetrakis(nitrato)hafnium]", "r²SCAN+rVV10": -2.82, "rev-vdW-DF2": -2.25, "optB88-vdW": -2.65}, {"member": "Hf(OtBu)₄ [tetrakis(tert-butoxo)hafnium]", "r²SCAN+rVV10": -0.94, "rev-vdW-DF2": -0.76, "optB88-vdW": -1.2}, {"member": "HfCl₄ [hafnium tetrachloride]", "r²SCAN+rVV10": -0.86, "rev-vdW-DF2": -0.63, "optB88-vdW": -0.85}, {"member": "HfCp(NMe₂)₃ [(cyclopentadienyl)tris(dimethylamido)hafnium]", "r²SCAN+rVV10": -0.8, "rev-vdW-DF2": -0.66, "optB88-vdW": -0.96}, {"member": "HfCp(OMe)₃ [(cyclopentadienyl)trimethoxohafnium]", "r²SCAN+rVV10": -0.78, "rev-vdW-DF2": -0.61}, {"member": "HfCpCl₃ [trichloro(cyclopentadienyl)hafnium]", "r²SCAN+rVV10": -0.6, "rev-vdW-DF2": -0.52, "optB88-vdW": -0.74}, {"member": "HfCp₂Cl₂ [dichlorobis(cyclopentadienyl)hafnium]", "r²SCAN+rVV10": -0.65, "rev-vdW-DF2": -0.57, "optB88-vdW": -0.81}, {"member": "HfCp₂Me₂ [bis(cyclopentadienyl)dimethylhafnium]", "r²SCAN+rVV10": -0.68, "rev-vdW-DF2": -0.57, "optB88-vdW": -0.81}, {"member": "MoCl₅ [molybdenum pentachloride]", "note": "It's held by a transfer of charge, with no bond, and so this depends on its coverage.", "r²SCAN+rVV10": -2.35, "rev-vdW-DF2": -1.82, "optB88-vdW": -2.06}, {"member": "MoO₂Cl₂ [dichlorodioxomolybdenum]", "note": "It binds more strongly beyond a barrier to its entry. It's held by a transfer of charge, with no bond, and so this depends on its coverage.", "r²SCAN+rVV10": -1.11, "rev-vdW-DF2": -0.83, "optB88-vdW": -1.05}, {"member": "Ru(C₆H₆)(chd) [(benzene)(1,3-cyclohexadiene)ruthenium]", "r²SCAN+rVV10": -0.78, "rev-vdW-DF2": -0.65, "optB88-vdW": -0.9}, {"member": "Ru(EtCp)(NC₄H₄) [(ethylcyclopentadienyl)(pyrrolyl)ruthenium]", "note": "It binds more strongly beyond a barrier to its entry.", "r²SCAN+rVV10": -0.76, "rev-vdW-DF2": -0.64, "optB88-vdW": -0.89}, {"member": "Ru(EtCp)(dmpd) [(2,4-dimethylpentadienyl)(ethylcyclopentadienyl)ruthenium]", "r²SCAN+rVV10": -0.82, "rev-vdW-DF2": -0.68, "optB88-vdW": -0.95}, {"member": "Ru(PhEt)(Et-chd) [(1-ethyl-1,4-cyclohexadiene)(ethylbenzene)ruthenium]", "r²SCAN+rVV10": -0.77, "rev-vdW-DF2": -0.68, "optB88-vdW": -0.98}, {"member": "Ru(acac)₃ [tris(acetylacetonato)ruthenium]", "r²SCAN+rVV10": -1.09, "rev-vdW-DF2": -0.95, "optB88-vdW": -1.43}, {"member": "Ru(chd)(CO)₃ [tricarbonyl(1,3-cyclohexadiene)ruthenium]", "note": "It binds more strongly beyond a barrier to its entry.", "r²SCAN+rVV10": -0.59, "rev-vdW-DF2": -0.49, "optB88-vdW": -0.72}, {"member": "Ru(cymene)(chd) [(1,3-cyclohexadiene)(p-cymene)ruthenium]", "r²SCAN+rVV10": -0.78, "rev-vdW-DF2": -0.64, "optB88-vdW": -0.96}, {"member": "Ru(dmbd)(CO)₃ [tricarbonyl(2,3-dimethylbutadiene)ruthenium]", "r²SCAN+rVV10": -0.55, "rev-vdW-DF2": -0.44, "optB88-vdW": -0.69}, {"member": "Ru(dmpd)₂ [bis(2,4-dimethylpentadienyl)ruthenium]", "r²SCAN+rVV10": -0.8, "rev-vdW-DF2": -0.65, "optB88-vdW": -0.94}, {"member": "Ru(tmm)(CO)₃ [tricarbonyl(trimethylenemethane)ruthenium]", "r²SCAN+rVV10": -0.51, "rev-vdW-DF2": -0.39, "optB88-vdW": -0.63}, {"member": "RuCpEt(CO)₂ [dicarbonyl(cyclopentadienyl)(ethyl)ruthenium]", "r²SCAN+rVV10": -0.66, "rev-vdW-DF2": -0.52, "optB88-vdW": -0.77}, {"member": "RuCp₂ [bis(cyclopentadienyl)ruthenium]", "r²SCAN+rVV10": -0.78, "rev-vdW-DF2": -0.66, "optB88-vdW": -0.88}, {"member": "RuO₄ [ruthenium tetroxide]", "note": "It's held by a transfer of charge, with no bond, and so this depends on its coverage.", "r²SCAN+rVV10": -1.58, "rev-vdW-DF2": -1.3, "optB88-vdW": -1.48}, {"member": "Ta(NMe₂)₅ [pentakis(dimethylamido)tantalum]", "r²SCAN+rVV10": -0.73, "rev-vdW-DF2": -0.61, "optB88-vdW": -0.92}, {"member": "Ti(NMe₂)₄ [tetrakis(dimethylamido)titanium]", "r²SCAN+rVV10": -0.69, "rev-vdW-DF2": -0.54, "optB88-vdW": -0.84}, {"member": "TiCl₄ [titanium tetrachloride]", "note": "It binds more strongly beyond a barrier to its entry. It's held by a transfer of charge, with no bond, and so this depends on its coverage.", "r²SCAN+rVV10": -1.0, "rev-vdW-DF2": -0.79, "optB88-vdW": -1.0}]}, {"quantity": "the energy of the fastest reaction's top on the full layer, from the reactants, in eV", "methods_and_checks": ["Plane-wave PAW DFT on slabs in the DFT code. Learned potentials proposed the structures, r²SCAN+rVV10 converged them, and any other method is a single point on those. Energies have no zero-point terms. Each member has the fastest of its searched reactions, by transition-state theory at 250 °C and 10 Pa, so the sort can change along the series. A product can fall back until its by-product leaves, or until a further step uses it up, which is assumed to take a second. An H atom that splits off an arriving molecule on a metal is assumed not to return. The layer is one packing in a small periodic cell, on an ideal slab, and a missing molecule repeats in every cell. A real layer has a range of gaps, and boundaries and dirt, and can spread aside to make room. A co-reactant can also change it, as by hydrolysing a silane's remaining ligands. So these numbers don't say whether a real film grows. No barrier in a layer has been checked against a measurement. Forty cases on layers were searched again, from another seed and with twice the effort. In r²SCAN+rVV10, 76 bound states moved by 0.06 eV on average (5% of the binding), and three were lower by 0.2 to 0.9 eV. 126 reactions' tops moved by 0.15 eV (13% of their mean distance from the gas's level): 12 were lower by 0.2 to 1.3 eV, and 14 higher by 0.2 to 1.0. So the fastest rate at 250 °C moved over a hundredfold on 17 of 75 faces. Both searches share their potentials and their rules for sites, and can miss the same path. These are calculated steps on ideal slabs, and no forecast of whether or where a film grows, even where the methods agree. A rule that we built on such steps called 22 of 50 published cases of selective deposition rightly (44%), where always saying “no selectivity” gets 25."], "members": [{"member": "AlMe₂(OiPr) [isopropoxodimethylaluminium]", "note": "AlMe₂(OiPr) → AlMe(OiPr)* + Me*. Its top is a constrained structure, and no saddle. Somewhere on its path inhibitors have moved across the face, with no barrier calculated for that.", "r²SCAN+rVV10": -0.59, "rev-vdW-DF2": -0.28, "optB88-vdW": -0.48}, {"member": "AlMe₃ [trimethylaluminium]", "note": "AlMe₃ → C₃H₈Al* + H*, by C–H scission, where the product has changes beyond this equation (1 CH₂ parted from the Al). Somewhere on its path inhibitors have moved across the face, with no barrier calculated for that. Somewhere on its path other bonds changed too, or an inhibitor was pushed up.", "r²SCAN+rVV10": -0.97, "rev-vdW-DF2": -0.54, "optB88-vdW": -0.34}, {"member": "CoCp(CO)₂ [dicarbonyl(cyclopentadienyl)cobalt]", "note": "CoCp(CO)₂ → C₇H₄CoO₂* + H*, by C–H scission. Its top is a constrained structure, and no saddle. Somewhere on its path inhibitors have moved across the face, with no barrier calculated for that.", "r²SCAN+rVV10": -0.31, "rev-vdW-DF2": -0.1, "optB88-vdW": -0.34}, {"member": "CoCp₂ [bis(cyclopentadienyl)cobalt]", "note": "CoCp₂ → C₁₀H₉Co* + H*, by C–H scission. Somewhere on its path inhibitors have moved across the face, with no barrier calculated for that.", "r²SCAN+rVV10": 0.24, "rev-vdW-DF2": 0.52, "optB88-vdW": 0.42}, {"member": "Hf(MeCp)₂Me(OMe) [methoxo(methyl)bis(methylcyclopentadienyl)hafnium]", "note": "Hf(MeCp)₂Me(OMe) → C₁₄H₁₉HfO* + H*, by C–H scission. Somewhere on its path inhibitors have moved across the face, with no barrier calculated for that.", "r²SCAN+rVV10": 0.84, "rev-vdW-DF2": 1.11, "optB88-vdW": 0.73}, {"member": "Hf(NEtMe)₄ [tetrakis(ethylmethylamido)hafnium]", "note": "Hf(NEtMe)₄ → C₁₂H₃₁HfN₄* + H*, by C–H scission. Somewhere on its path inhibitors have moved across the face, with no barrier calculated for that.", "r²SCAN+rVV10": 0.42, "rev-vdW-DF2": 0.69, "optB88-vdW": 0.35}, {"member": "Hf(NO₃)₄ [tetrakis(nitrato)hafnium]", "note": "Hf(NO₃)₄ → HfN₄O₁₂*, with its ring open. Somewhere on its path inhibitors have moved across the face, with no barrier calculated for that.", "r²SCAN+rVV10": -2.55, "rev-vdW-DF2": -2.04, "optB88-vdW": -2.45}, {"member": "Hf(OtBu)₄ [tetrakis(tert-butoxo)hafnium]", "note": "Hf(OtBu)₄ → C₁₆H₃₅HfO₄* + H*, by C–H scission. Somewhere on its path inhibitors have moved across the face, with no barrier calculated for that.", "r²SCAN+rVV10": 1.14, "rev-vdW-DF2": 1.45, "optB88-vdW": 0.98}, {"member": "HfCl₄ [hafnium tetrachloride]", "note": "HfCl₄ → HfCl₃* + Cl*. Somewhere on its path inhibitors have moved across the face, with no barrier calculated for that.", "r²SCAN+rVV10": -0.73, "rev-vdW-DF2": -0.31, "optB88-vdW": -0.4}, {"member": "HfCp(NMe₂)₃ [(cyclopentadienyl)tris(dimethylamido)hafnium]", "note": "HfCp(NMe₂)₃ → C₁₁H₂₂HfN₃* + H*, by C–H scission. Somewhere on its path inhibitors have moved across the face, with no barrier calculated for that.", "r²SCAN+rVV10": 0.34, "rev-vdW-DF2": 0.58, "optB88-vdW": 0.3}, {"member": "HfCp(OMe)₃ [(cyclopentadienyl)trimethoxohafnium]", "note": "HfCp(OMe)₃ → C₈H₁₃HfO₃* + H*, by C–H scission.", "r²SCAN+rVV10": 0.27, "rev-vdW-DF2": 0.53, "optB88-vdW": 0.27}, {"member": "HfCpCl₃ [trichloro(cyclopentadienyl)hafnium]", "note": "HfCpCl₃ → C₅H₄Cl₃Hf* + H*, by C–H scission. Somewhere on its path inhibitors have moved across the face, with no barrier calculated for that.", "r²SCAN+rVV10": 0.5, "rev-vdW-DF2": 0.83, "optB88-vdW": 0.81}, {"member": "HfCp₂Cl₂ [dichlorobis(cyclopentadienyl)hafnium]", "note": "HfCp₂Cl₂ → C₁₀H₉Cl₂Hf* + H*, by C–H scission. Somewhere on its path inhibitors have moved across the face, with no barrier calculated for that.", "r²SCAN+rVV10": 0.75, "rev-vdW-DF2": 1.1, "optB88-vdW": 0.94}, {"member": "HfCp₂Me₂ [bis(cyclopentadienyl)dimethylhafnium]", "note": "HfCp₂Me₂ → C₁₂H₁₅Hf* + H*, by C–H scission. Somewhere on its path inhibitors have moved across the face, with no barrier calculated for that.", "r²SCAN+rVV10": 0.68, "rev-vdW-DF2": 1.09, "optB88-vdW": 1.13}, {"member": "MoCl₅ [molybdenum pentachloride]", "note": "MoCl₅ → MoCl₄* + Cl*. Somewhere on its path inhibitors have moved across the face, with no barrier calculated for that.", "r²SCAN+rVV10": -4.65, "rev-vdW-DF2": -3.91, "optB88-vdW": -3.87}, {"member": "MoO₂Cl₂ [dichlorodioxomolybdenum]", "note": "MoO₂Cl₂ → MoO₂Cl₂*, between the inhibitors. Its top is a constrained structure, and no saddle. Somewhere on its path inhibitors have moved across the face, with no barrier calculated for that.", "r²SCAN+rVV10": -0.92, "rev-vdW-DF2": -0.65, "optB88-vdW": -0.84}, {"member": "Ru(C₆H₆)(chd) [(benzene)(1,3-cyclohexadiene)ruthenium]", "note": "Ru(C₆H₆)(chd) → C₁₂H₁₃Ru* + H*, by C–H scission. Somewhere on its path inhibitors have moved across the face, with no barrier calculated for that.", "r²SCAN+rVV10": 0.17, "optB88-vdW": 0.35}, {"member": "Ru(EtCp)(NC₄H₄) [(ethylcyclopentadienyl)(pyrrolyl)ruthenium]", "note": "Ru(EtCp)(NC₄H₄) → C₁₁H₁₂NRu* + H*, by C–H scission.", "r²SCAN+rVV10": 0.56, "rev-vdW-DF2": 0.88, "optB88-vdW": 0.8}, {"member": "Ru(EtCp)(dmpd) [(2,4-dimethylpentadienyl)(ethylcyclopentadienyl)ruthenium]", "note": "Ru(EtCp)(dmpd) → C₁₄H₁₉Ru* + H*, by C–H scission. Somewhere on its path inhibitors have moved across the face, with no barrier calculated for that.", "r²SCAN+rVV10": 0.31, "rev-vdW-DF2": 0.5, "optB88-vdW": 0.26}, {"member": "Ru(PhEt)(Et-chd) [(1-ethyl-1,4-cyclohexadiene)(ethylbenzene)ruthenium]", "note": "[C₆H₁₇N₂Si]* + Ru(PhEt)(Et-chd) → [C₆H₁₇N₂Si]Ru(PhEt)* + Et-chd, where the inhibitor's group is in square brackets. Its top is a constrained structure, and no saddle.", "r²SCAN+rVV10": 2.16, "rev-vdW-DF2": 2.33, "optB88-vdW": 1.93}, {"member": "Ru(acac)₃ [tris(acetylacetonato)ruthenium]", "note": "Ru(acac)₃ → C₁₅H₂₀O₆Ru* + H*, by C–H scission.", "r²SCAN+rVV10": -0.23, "rev-vdW-DF2": -0.04, "optB88-vdW": -0.46}, {"member": "Ru(chd)(CO)₃ [tricarbonyl(1,3-cyclohexadiene)ruthenium]", "note": "Ru(chd)(CO)₃ → C₉H₇O₃Ru* + H*, by C–H scission. Somewhere on its path inhibitors have moved across the face, with no barrier calculated for that.", "r²SCAN+rVV10": 0.39, "rev-vdW-DF2": 0.65, "optB88-vdW": 0.54}, {"member": "Ru(cymene)(chd) [(1,3-cyclohexadiene)(p-cymene)ruthenium]", "note": "Ru(cymene)(chd) → C₁₆H₂₁Ru* + H*, by C–H scission. Somewhere on its path inhibitors have moved across the face, with no barrier calculated for that.", "r²SCAN+rVV10": 1.32, "rev-vdW-DF2": 1.64, "optB88-vdW": 1.35}, {"member": "Ru(dmbd)(CO)₃ [tricarbonyl(2,3-dimethylbutadiene)ruthenium]", "note": "Ru(dmbd)(CO)₃ → C₉H₉O₃Ru* + H*, by C–H scission. Somewhere on its path inhibitors have moved across the face, with no barrier calculated for that.", "r²SCAN+rVV10": 0.73, "rev-vdW-DF2": 0.97, "optB88-vdW": 0.74}, {"member": "Ru(dmpd)₂ [bis(2,4-dimethylpentadienyl)ruthenium]", "note": "Ru(dmpd)₂ → C₁₄H₂₁Ru* + H*, by C–H scission. Its product has a RuC₁₄H₂₁ with no bond to the face or the layer. Whether that would stay wasn't calculated. Somewhere on its path inhibitors have moved across the face, with no barrier calculated for that.", "r²SCAN+rVV10": 1.47, "rev-vdW-DF2": 1.61, "optB88-vdW": 1.32}, {"member": "Ru(tmm)(CO)₃ [tricarbonyl(trimethylenemethane)ruthenium]", "note": "Ru(tmm)(CO)₃ → C₇H₅O₃Ru* + H*, by C–H scission. Somewhere on its path inhibitors have moved across the face, with no barrier calculated for that.", "r²SCAN+rVV10": 0.32, "rev-vdW-DF2": 0.67, "optB88-vdW": 0.6}, {"member": "RuCpEt(CO)₂ [dicarbonyl(cyclopentadienyl)(ethyl)ruthenium]", "note": "RuCpEt(CO)₂ → C₉H₉O₂Ru* + H*, by C–H scission. Somewhere on its path inhibitors have moved across the face, with no barrier calculated for that.", "r²SCAN+rVV10": 0.31, "rev-vdW-DF2": 0.67, "optB88-vdW": 0.59}, {"member": "RuCp₂ [bis(cyclopentadienyl)ruthenium]", "note": "RuCp₂ → C₁₀H₉Ru* + H*, by C–H scission. Somewhere on its path inhibitors have moved across the face, with no barrier calculated for that.", "r²SCAN+rVV10": 0.59, "rev-vdW-DF2": 0.84, "optB88-vdW": 0.74}, {"member": "RuO₄ [ruthenium tetroxide]", "note": "RuO₄ → RuO₃* + O*, where the product has changes beyond this equation (1 more O parted from the Ru). Its top is a constrained structure, and no saddle. Somewhere on its path inhibitors have moved across the face, with no barrier calculated for that. Somewhere on its path other bonds changed too, or an inhibitor was pushed up.", "r²SCAN+rVV10": -4.3, "rev-vdW-DF2": -3.61, "optB88-vdW": -3.72}, {"member": "Ta(NMe₂)₅ [pentakis(dimethylamido)tantalum]", "note": "Ta(NMe₂)₅ → C₁₀H₂₉N₅Ta* + H*, by C–H scission. Its product has a TaC₁₀H₂₉N₅ with no bond to the face or the layer. Whether that would stay wasn't calculated. Somewhere on its path inhibitors have moved across the face, with no barrier calculated for that.", "r²SCAN+rVV10": 1.1, "rev-vdW-DF2": 1.26, "optB88-vdW": 0.78}, {"member": "Ti(NMe₂)₄ [tetrakis(dimethylamido)titanium]", "note": "Ti(NMe₂)₄ → C₈H₂₃N₄Ti* + H*, by C–H scission. Somewhere on its path inhibitors have moved across the face, with no barrier calculated for that.", "r²SCAN+rVV10": 0.52, "rev-vdW-DF2": 0.85, "optB88-vdW": 0.52}, {"member": "TiCl₄ [titanium tetrachloride]", "note": "TiCl₄ → TiCl₄*, between the inhibitors. Its top is a constrained structure, and no saddle. Somewhere on its path inhibitors have moved across the face, with no barrier calculated for that. Somewhere on its path other bonds changed too, or an inhibitor was pushed up.", "r²SCAN+rVV10": -0.97, "rev-vdW-DF2": -0.41, "optB88-vdW": -0.62}]}, {"quantity": "the whole precursor's adsorption energy on the layer with one molecule missing, in eV", "methods_and_checks": ["Plane-wave PAW DFT on slabs in the DFT code. Learned potentials proposed the structures, r²SCAN+rVV10 converged them, and any other method is a single point on those. Energies have no zero-point terms. Each member has the fastest of its searched reactions, by transition-state theory at 250 °C and 10 Pa, so the sort can change along the series. A product can fall back until its by-product leaves, or until a further step uses it up, which is assumed to take a second. An H atom that splits off an arriving molecule on a metal is assumed not to return. The layer is one packing in a small periodic cell, on an ideal slab, and a missing molecule repeats in every cell. A real layer has a range of gaps, and boundaries and dirt, and can spread aside to make room. A co-reactant can also change it, as by hydrolysing a silane's remaining ligands. So these numbers don't say whether a real film grows. No barrier in a layer has been checked against a measurement. Forty cases on layers were searched again, from another seed and with twice the effort. In r²SCAN+rVV10, 76 bound states moved by 0.06 eV on average (5% of the binding), and three were lower by 0.2 to 0.9 eV. 126 reactions' tops moved by 0.15 eV (13% of their mean distance from the gas's level): 12 were lower by 0.2 to 1.3 eV, and 14 higher by 0.2 to 1.0. So the fastest rate at 250 °C moved over a hundredfold on 17 of 75 faces. Both searches share their potentials and their rules for sites, and can miss the same path. These are calculated steps on ideal slabs, and no forecast of whether or where a film grows, even where the methods agree. A rule that we built on such steps called 22 of 50 published cases of selective deposition rightly (44%), where always saying “no selectivity” gets 25."], "members": [{"member": "AlMe₂(OiPr) [isopropoxodimethylaluminium]", "r²SCAN+rVV10": -2.37, "rev-vdW-DF2": -1.94, "optB88-vdW": -2.04}, {"member": "AlMe₃ [trimethylaluminium]", "r²SCAN+rVV10": -2.0, "rev-vdW-DF2": -1.63, "optB88-vdW": -1.61}, {"member": "CoCp(CO)₂ [dicarbonyl(cyclopentadienyl)cobalt]", "r²SCAN+rVV10": -3.49, "rev-vdW-DF2": -2.99, "optB88-vdW": -2.9}, {"member": "CoCp₂ [bis(cyclopentadienyl)cobalt]", "r²SCAN+rVV10": -1.44, "rev-vdW-DF2": -1.1, "optB88-vdW": -1.06}, {"member": "Hf(MeCp)₂Me(OMe) [methoxo(methyl)bis(methylcyclopentadienyl)hafnium]", "r²SCAN+rVV10": -1.43, "rev-vdW-DF2": -1.14, "optB88-vdW": -1.31}, {"member": "Hf(NEtMe)₄ [tetrakis(ethylmethylamido)hafnium]", "r²SCAN+rVV10": -1.43, "rev-vdW-DF2": -1.18, "optB88-vdW": -1.58}, {"member": "Hf(NO₃)₄ [tetrakis(nitrato)hafnium]", "note": "No sound bound state of the whole precursor was found, but a pose reacted as DFT relaxed it."}, {"member": "Hf(OtBu)₄ [tetrakis(tert-butoxo)hafnium]", "r²SCAN+rVV10": -1.44, "rev-vdW-DF2": -1.2, "optB88-vdW": -1.7}, {"member": "HfCl₄ [hafnium tetrachloride]", "r²SCAN+rVV10": -3.17, "rev-vdW-DF2": -2.64, "optB88-vdW": -2.71}, {"member": "HfCp(NMe₂)₃ [(cyclopentadienyl)tris(dimethylamido)hafnium]", "r²SCAN+rVV10": -1.79, "rev-vdW-DF2": -1.47, "optB88-vdW": -1.55}, {"member": "HfCp(OMe)₃ [(cyclopentadienyl)trimethoxohafnium]", "r²SCAN+rVV10": -1.68, "rev-vdW-DF2": -1.34, "optB88-vdW": -1.33}, {"member": "HfCpCl₃ [trichloro(cyclopentadienyl)hafnium]", "r²SCAN+rVV10": -2.49, "rev-vdW-DF2": -1.99, "optB88-vdW": -2.01}, {"member": "HfCp₂Cl₂ [dichlorobis(cyclopentadienyl)hafnium]", "r²SCAN+rVV10": -1.23, "rev-vdW-DF2": -1.04, "optB88-vdW": -1.32}, {"member": "HfCp₂Me₂ [bis(cyclopentadienyl)dimethylhafnium]", "r²SCAN+rVV10": -1.52, "rev-vdW-DF2": -1.24, "optB88-vdW": -1.22}, {"member": "MoCl₅ [molybdenum pentachloride]", "r²SCAN+rVV10": -6.2, "rev-vdW-DF2": -5.36, "optB88-vdW": -5.28}, {"member": "MoO₂Cl₂ [dichlorodioxomolybdenum]", "r²SCAN+rVV10": -3.65, "rev-vdW-DF2": -3.08, "optB88-vdW": -3.11}, {"member": "Ru(C₆H₆)(chd) [(benzene)(1,3-cyclohexadiene)ruthenium]", "r²SCAN+rVV10": -2.06, "rev-vdW-DF2": -1.63, "optB88-vdW": -1.68}, {"member": "Ru(EtCp)(NC₄H₄) [(ethylcyclopentadienyl)(pyrrolyl)ruthenium]", "r²SCAN+rVV10": -1.56, "rev-vdW-DF2": -1.31, "optB88-vdW": -1.57}, {"member": "Ru(EtCp)(dmpd) [(2,4-dimethylpentadienyl)(ethylcyclopentadienyl)ruthenium]", "r²SCAN+rVV10": -1.38, "rev-vdW-DF2": -1.08, "optB88-vdW": -1.39}, {"member": "Ru(PhEt)(Et-chd) [(1-ethyl-1,4-cyclohexadiene)(ethylbenzene)ruthenium]", "r²SCAN+rVV10": -1.6, "rev-vdW-DF2": -1.2, "optB88-vdW": -1.29}, {"member": "Ru(acac)₃ [tris(acetylacetonato)ruthenium]", "note": "It binds more strongly beyond a barrier to its entry.", "r²SCAN+rVV10": -1.33, "rev-vdW-DF2": -1.19, "optB88-vdW": -1.56}, {"member": "Ru(chd)(CO)₃ [tricarbonyl(1,3-cyclohexadiene)ruthenium]", "r²SCAN+rVV10": -3.84, "rev-vdW-DF2": -3.21, "optB88-vdW": -3.03}, {"member": "Ru(cymene)(chd) [(1,3-cyclohexadiene)(p-cymene)ruthenium]", "note": "It binds more strongly beyond a barrier to its entry.", "r²SCAN+rVV10": -1.44, "rev-vdW-DF2": -1.21, "optB88-vdW": -1.59}, {"member": "Ru(dmbd)(CO)₃ [tricarbonyl(2,3-dimethylbutadiene)ruthenium]", "r²SCAN+rVV10": -3.82, "rev-vdW-DF2": -3.16, "optB88-vdW": -3.07}, {"member": "Ru(dmpd)₂ [bis(2,4-dimethylpentadienyl)ruthenium]", "r²SCAN+rVV10": -0.83, "rev-vdW-DF2": -0.27, "optB88-vdW": -0.26}, {"member": "Ru(tmm)(CO)₃ [tricarbonyl(trimethylenemethane)ruthenium]", "r²SCAN+rVV10": -3.38, "rev-vdW-DF2": -2.74, "optB88-vdW": -2.5}, {"member": "RuCpEt(CO)₂ [dicarbonyl(cyclopentadienyl)(ethyl)ruthenium]", "r²SCAN+rVV10": -2.52, "rev-vdW-DF2": -2.02, "optB88-vdW": -2.08}, {"member": "RuCp₂ [bis(cyclopentadienyl)ruthenium]", "note": "It binds more strongly beyond a barrier to its entry.", "r²SCAN+rVV10": -1.05, "optB88-vdW": -1.16}, {"member": "RuO₄ [ruthenium tetroxide]", "r²SCAN+rVV10": -4.93, "rev-vdW-DF2": -4.32, "optB88-vdW": -4.46}, {"member": "Ta(NMe₂)₅ [pentakis(dimethylamido)tantalum]", "r²SCAN+rVV10": -1.26, "rev-vdW-DF2": -1.04, "optB88-vdW": -1.41}, {"member": "Ti(NMe₂)₄ [tetrakis(dimethylamido)titanium]", "note": "It binds more strongly beyond a barrier to its entry.", "r²SCAN+rVV10": -1.19, "rev-vdW-DF2": -1.0, "optB88-vdW": -1.33}, {"member": "TiCl₄ [titanium tetrachloride]", "r²SCAN+rVV10": -3.52, "rev-vdW-DF2": -2.97, "optB88-vdW": -3.05}]}, {"quantity": "the energy of the fastest reaction's top on the layer with one molecule missing, from the reactants, in eV", "methods_and_checks": ["Plane-wave PAW DFT on slabs in the DFT code. Learned potentials proposed the structures, r²SCAN+rVV10 converged them, and any other method is a single point on those. Energies have no zero-point terms. Each member has the fastest of its searched reactions, by transition-state theory at 250 °C and 10 Pa, so the sort can change along the series. A product can fall back until its by-product leaves, or until a further step uses it up, which is assumed to take a second. An H atom that splits off an arriving molecule on a metal is assumed not to return. The layer is one packing in a small periodic cell, on an ideal slab, and a missing molecule repeats in every cell. A real layer has a range of gaps, and boundaries and dirt, and can spread aside to make room. A co-reactant can also change it, as by hydrolysing a silane's remaining ligands. So these numbers don't say whether a real film grows. No barrier in a layer has been checked against a measurement. Forty cases on layers were searched again, from another seed and with twice the effort. In r²SCAN+rVV10, 76 bound states moved by 0.06 eV on average (5% of the binding), and three were lower by 0.2 to 0.9 eV. 126 reactions' tops moved by 0.15 eV (13% of their mean distance from the gas's level): 12 were lower by 0.2 to 1.3 eV, and 14 higher by 0.2 to 1.0. So the fastest rate at 250 °C moved over a hundredfold on 17 of 75 faces. Both searches share their potentials and their rules for sites, and can miss the same path. These are calculated steps on ideal slabs, and no forecast of whether or where a film grows, even where the methods agree. A rule that we built on such steps called 22 of 50 published cases of selective deposition rightly (44%), where always saying “no selectivity” gets 25."], "members": [{"member": "AlMe₂(OiPr) [isopropoxodimethylaluminium]", "note": "AlMe₂(OiPr) → AlMe(OiPr)* + Me*. Its top is a constrained structure, and no saddle.", "r²SCAN+rVV10": -2.34, "rev-vdW-DF2": -1.92, "optB88-vdW": -1.9}, {"member": "AlMe₃ [trimethylaluminium]", "note": "AlMe₃ → its products* (Al–C parted). It's taken to have no barrier, which DFT didn't test."}, {"member": "CoCp(CO)₂ [dicarbonyl(cyclopentadienyl)cobalt]", "note": "CoCp(CO)₂ → Co(C₅H₅)(CO)* + CO*. Its top is a constrained structure, and no saddle.", "r²SCAN+rVV10": -3.36, "rev-vdW-DF2": -2.9, "optB88-vdW": -2.96}, {"member": "CoCp₂ [bis(cyclopentadienyl)cobalt]", "note": "CoCp₂ → C₁₀H₉Co* + H*, by C–H scission.", "r²SCAN+rVV10": -1.13, "rev-vdW-DF2": -0.94, "optB88-vdW": -0.93}, {"member": "Hf(MeCp)₂Me(OMe) [methoxo(methyl)bis(methylcyclopentadienyl)hafnium]", "note": "Hf(MeCp)₂Me(OMe) → C₁₄H₁₉HfO* + H*, by C–H scission.", "r²SCAN+rVV10": -0.9, "rev-vdW-DF2": -0.6, "optB88-vdW": -0.75}, {"member": "Hf(NEtMe)₄ [tetrakis(ethylmethylamido)hafnium]", "note": "Hf(NEtMe)₄ → C₁₂H₃₁HfN₄* + H*, by C–H scission.", "r²SCAN+rVV10": -0.57, "rev-vdW-DF2": -0.32, "optB88-vdW": -0.62}, {"member": "Hf(NO₃)₄ [tetrakis(nitrato)hafnium]", "note": "Hf(NO₃)₄ → HfN₄O₁₂*, with its ring open, where the product has changes beyond this equation (1 more N–O bond parted). It's taken to have no barrier, which DFT didn't test. Somewhere on its path other bonds changed too, or an inhibitor was pushed up."}, {"member": "Hf(OtBu)₄ [tetrakis(tert-butoxo)hafnium]", "note": "Hf(OtBu)₄ → C₁₆H₃₅HfO₄* + H*, by C–H scission.", "r²SCAN+rVV10": -0.63, "rev-vdW-DF2": -0.35, "optB88-vdW": -0.75}, {"member": "HfCl₄ [hafnium tetrachloride]", "note": "HfCl₄ → HfCl₃* + Cl*.", "r²SCAN+rVV10": -2.94, "rev-vdW-DF2": -2.4, "optB88-vdW": -2.45}, {"member": "HfCp(NMe₂)₃ [(cyclopentadienyl)tris(dimethylamido)hafnium]", "note": "HfCp(NMe₂)₃ → C₁₁H₂₂HfN₃* + H*, by C–H scission.", "r²SCAN+rVV10": -1.23, "rev-vdW-DF2": -0.92, "optB88-vdW": -1.08}, {"member": "HfCp(OMe)₃ [(cyclopentadienyl)trimethoxohafnium]", "note": "HfCp(OMe)₃ → C₈H₁₃HfO₃* + H*, by C–H scission.", "r²SCAN+rVV10": -1.12, "rev-vdW-DF2": -0.55, "optB88-vdW": -0.62}, {"member": "HfCpCl₃ [trichloro(cyclopentadienyl)hafnium]", "note": "HfCpCl₃ → Hf(C₅H₅)Cl₂* + Cl*.", "r²SCAN+rVV10": -2.27, "rev-vdW-DF2": -1.79, "optB88-vdW": -1.87}, {"member": "HfCp₂Cl₂ [dichlorobis(cyclopentadienyl)hafnium]", "note": "HfCp₂Cl₂ → Hf(C₅H₅)₂Cl* + Cl*. Its top is a constrained structure, and no saddle.", "r²SCAN+rVV10": -0.76, "rev-vdW-DF2": -0.32, "optB88-vdW": -0.3}, {"member": "HfCp₂Me₂ [bis(cyclopentadienyl)dimethylhafnium]", "note": "HfCp₂Me₂ → C₁₂H₁₅Hf* + H*, by C–H scission.", "r²SCAN+rVV10": -1.02, "rev-vdW-DF2": -0.7, "optB88-vdW": -0.78}, {"member": "MoCl₅ [molybdenum pentachloride]", "note": "MoCl₅ → MoCl₄* + Cl*.", "r²SCAN+rVV10": -6.08, "rev-vdW-DF2": -5.25, "optB88-vdW": -5.21}, {"member": "MoO₂Cl₂ [dichlorodioxomolybdenum]", "note": "MoO₂Cl₂ → MoO₂Cl* + Cl*. It's taken to have no barrier, which DFT didn't test."}, {"member": "Ru(C₆H₆)(chd) [(benzene)(1,3-cyclohexadiene)ruthenium]", "note": "Ru(C₆H₆)(chd) → C₁₂H₁₃Ru* + H*, by C–H scission.", "r²SCAN+rVV10": -1.85, "rev-vdW-DF2": -1.43, "optB88-vdW": -1.4}, {"member": "Ru(EtCp)(NC₄H₄) [(ethylcyclopentadienyl)(pyrrolyl)ruthenium]", "note": "Ru(EtCp)(NC₄H₄) → Ru(EtCp)* + NC₄H₄*.", "r²SCAN+rVV10": -0.22, "rev-vdW-DF2": -0.01, "optB88-vdW": -0.2}, {"member": "Ru(EtCp)(dmpd) [(2,4-dimethylpentadienyl)(ethylcyclopentadienyl)ruthenium]", "note": "Ru(EtCp)(dmpd) → C₁₄H₁₉Ru* + H*, by C–H scission.", "r²SCAN+rVV10": -0.92, "rev-vdW-DF2": -0.52, "optB88-vdW": -0.6}, {"member": "Ru(PhEt)(Et-chd) [(1-ethyl-1,4-cyclohexadiene)(ethylbenzene)ruthenium]", "note": "Ru(PhEt)(Et-chd) → Ru(PhEt)* + Et-chd*.", "r²SCAN+rVV10": -0.75, "rev-vdW-DF2": -0.37, "optB88-vdW": -0.52}, {"member": "Ru(acac)₃ [tris(acetylacetonato)ruthenium]", "note": "Ru(acac)₃ → C₁₅H₂₀O₆Ru* + H*, by C–H scission. Its top is a constrained structure, and no saddle.", "r²SCAN+rVV10": -0.54, "rev-vdW-DF2": -0.21, "optB88-vdW": -0.6}, {"member": "Ru(chd)(CO)₃ [tricarbonyl(1,3-cyclohexadiene)ruthenium]", "note": "Ru(chd)(CO)₃ → Ru(chd)(CO)₂* + CO*.", "r²SCAN+rVV10": -3.83, "rev-vdW-DF2": -3.19, "optB88-vdW": -3.02}, {"member": "Ru(cymene)(chd) [(1,3-cyclohexadiene)(p-cymene)ruthenium]", "note": "Ru(cymene)(chd) → C₁₆H₂₁Ru* + H*, by C–H scission. Its top is a constrained structure, and no saddle.", "r²SCAN+rVV10": -0.37, "rev-vdW-DF2": -0.01, "optB88-vdW": -0.18}, {"member": "Ru(dmbd)(CO)₃ [tricarbonyl(2,3-dimethylbutadiene)ruthenium]", "note": "Ru(dmbd)(CO)₃ → Ru(dmbd)(CO)₂* + CO*.", "r²SCAN+rVV10": -3.61, "rev-vdW-DF2": -2.95, "optB88-vdW": -2.89}, {"member": "Ru(dmpd)₂ [bis(2,4-dimethylpentadienyl)ruthenium]", "note": "Ru(dmpd)₂ → C₁₄H₂₁Ru* + H*, by C–H scission. Somewhere on its path inhibitors have moved across the face, with no barrier calculated for that.", "r²SCAN+rVV10": -0.93, "rev-vdW-DF2": -0.5, "optB88-vdW": -0.44}, {"member": "Ru(tmm)(CO)₃ [tricarbonyl(trimethylenemethane)ruthenium]", "note": "Ru(tmm)(CO)₃ → Ru(tmm)(CO)₂* + CO*. Its top is a constrained structure, and no saddle.", "r²SCAN+rVV10": -3.3, "rev-vdW-DF2": -2.7, "optB88-vdW": -2.62}, {"member": "RuCpEt(CO)₂ [dicarbonyl(cyclopentadienyl)(ethyl)ruthenium]", "note": "RuCpEt(CO)₂ → Ru(C₅H₅)Et(CO)* + CO*.", "r²SCAN+rVV10": -2.51, "rev-vdW-DF2": -1.99, "optB88-vdW": -2.05}, {"member": "RuCp₂ [bis(cyclopentadienyl)ruthenium]", "note": "RuCp₂ → C₁₀H₉Ru* + H*, by C–H scission. Its top is a constrained structure, and no saddle.", "r²SCAN+rVV10": -0.65, "rev-vdW-DF2": -0.37, "optB88-vdW": -0.46}, {"member": "RuO₄ [ruthenium tetroxide]", "note": "RuO₄ → its products* (Ru–O parted). It's taken to have no barrier, which DFT didn't test."}, {"member": "Ta(NMe₂)₅ [pentakis(dimethylamido)tantalum]", "note": "Ta(NMe₂)₅ → C₁₀H₂₉N₅Ta* + H*, by C–H scission.", "r²SCAN+rVV10": -0.72, "rev-vdW-DF2": -0.5, "optB88-vdW": -0.76}, {"member": "Ti(NMe₂)₄ [tetrakis(dimethylamido)titanium]", "note": "Ti(NMe₂)₄ → C₈H₂₃N₄Ti* + H*, by C–H scission.", "r²SCAN+rVV10": -0.63, "rev-vdW-DF2": -0.39, "optB88-vdW": -0.63}, {"member": "TiCl₄ [titanium tetrachloride]", "note": "TiCl₄ → TiCl₃* + Cl*.", "r²SCAN+rVV10": -3.4, "rev-vdW-DF2": -2.84, "optB88-vdW": -2.9}]}]}